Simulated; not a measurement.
{"formula": "Ti2V3Mn", "space_group": "R-3m", "property": "orbital make-up of the electronic states", "method": {"name": "r²SCAN, with Löwdin's projections of the states", "program": "our DFT code", "known_error": "In our tests on 61 crystals, our DFT code and VASP agreed within 0.05 eV on a centre and 1 point on a share nine times in ten, but another choice of orbitals often changes a share by 10 to 60% of itself, and typically moves a centre by 0.1 eV, or by 0.3 for an early metal's d and 0.7 for a metal's p."}, "notes": ["Our DFT code projects the states on free atoms' orbitals, made orthogonal by Löwdin's method, and our own script averages over energy, so counts and shares are approximate.", "A shell's centre is the mean energy of the middle 80% of its filled states, over all its element's atoms, and its marks are the means around their 10% and 90% points. Its count includes its share of the bonds, so a formally empty shell has one too.", "Energies are from the Fermi level, and states are counted down to −12 eV, or −17 for Ti 3d and V 3d. A shell may have gaps between its marks, so its centre is a mean and needn't be a level. Weight in a distant band can pull a mark far out, and the centre too.", "Densities of states are of both spins, and are converged to about 5%, except beside narrow peaks and in dips. Those at the Fermi level are averaged over about 0.1 eV, so beside a steep edge they take in its tail.", "The rest of the states lies in shells that aren't named, such as most elements' outer s, or in no orbital, as between the atoms. Most metals' empty p shells aren't projected on, so their neighbours' counts and shares take in part of that weight."], "structure": {"cell": {"a": 5.1, "c": 11.306}, "sites": [["Ti", "6c", 0, 0, 0.3741], ["V", "9d", 0.5, 0, 0.5], ["Mn", "3a", 0, 0, 0]], "relaxed_in": "r²SCAN", "starting_structure": "a guess, made by putting other elements into another crystal's structure, and relaxing or resizing it with learned potentials"}, "values": {"filled_shells": {"Ti 3d": {"electrons_per_atom": 2.9, "centre_eV": -1.03, "lower_mark_eV": -2.8, "upper_mark_eV": -0.2}, "V 3d": {"electrons_per_atom": 4.0, "centre_eV": -1.34, "lower_mark_eV": -2.9, "upper_mark_eV": -0.3}, "Mn 3d": {"electrons_per_atom": 6.0, "centre_eV": -1.56, "lower_mark_eV": -2.8, "upper_mark_eV": -0.7}}, "states_at_the_fermi_level_per_eV_per_atom": 1.15, "mean_states_per_eV_per_atom_in_ranges_from_the_fermi_level": {"−1.5 to 0 eV": 1.81, "−0.3 to 0 eV": 1.65, "0 to 0.3 eV": 0.75, "0 to 1.5 eV": 0.87}, "shares_at_the_fermi_level_percent": {"V 3d": 48, "Ti 3d": 30, "Mn 3d": 5, "the rest": 17}, "states_at_the_fermi_level_per_eV_per_atom_of_its_element": {"Ti 3d": 1.04, "V 3d": 1.11, "Mn 3d": 0.34}}, "ground_state": {"method": "r²SCAN", "program": "our DFT code", "energy_above_hull_meV_per_atom": 40, "magnetic_order": "none"}, "notes_on_the_results": {"notes": ["Within 1.5 eV of the Fermi level the density of states, per eV and atom and averaged over about 0.1 eV, is highest (2.12) at −0.55 eV. It stays above half of that from −1.63 to +0.03 eV, which reaches beyond those 1.5 eV. Within 1.5 eV of the Fermi level it is lowest (0.41) at +0.55 eV."]}, "run_times": {"this_property": ["Our DFT code, r²SCAN single point with density of states (6 atoms, 9×9×9 k-mesh, 16×16×16 k-mesh for the density of states): 13 s on 16 vCPUs (AMD EPYC)."]}}